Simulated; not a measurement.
{"material": "I4/mcm W₅Si₃(100) on Pna2₁ CdP₂(010)", "family": "metals on semiconductors and insulators", "design": {"substrate": "CdP2", "film": "W5Si3", "fit": 1}, "method": "One abrupt interface between two stoichiometric slabs in vacuum, at 0 K, with the film strained to the substrate. Indices are on the axes of each space group's standard setting. Each crystal was relaxed beforehand in r²SCAN+rVV10 in VASP. The learned potential PET-MAD ranked its faces and endings, and with D3 chose the arrangement, and but for magnetic metals and some other magnets set the film's thinning and inner displacements and each slab's far face, which DFT holds as they are. r²SCAN+rVV10 in our DFT code (PAW, 480 eV, dipole correction) relaxed up to 6 Å on each side of the interface, and the same atoms of each slab alone, for up to three pairs of endings. The values are those of the pair with the highest work of separation less the cost of its two cuts, which is the potential's less what the bare slabs gain in DFT. Band edges are those of the unstrained bulk crystals in HSE06, plus any spin–orbit shift from r²SCAN in VASP, lined up by the atoms' potentials in each slab's middle, and followed to the interface along any field there.", "check_against_measurements": {"summary": "The barriers were compared with published measurements on 249 pairs, whatever face was measured and with a pair's two barriers related by its measured gap, and were 0.45 eV off for electrons and 0.53 for holes (root mean square), with the largest misses on wide gaps. Their differences between two substrates under one metal beat predicting none, though for electrons only narrowly without the gaps of over 5 eV, but those between two metals on one substrate didn't: they were 0.44 eV off against 0.38, though 70% of those measured at 0.2 eV or more had the right sign. The works were compared with those of 62 pairs, mostly from liquid drops on ceramics or glass and then raised by 28% (the median by which the solid metals' calculated surface energies exceed their liquids' measured surface tensions), and were 0.76 J/m² too high on average, most of all on nitrides, SiC and diamond, and their differences were worse than predicting none (1.04 against 0.54 J/m²). The dipole is unchecked. Where two metals' barriers were calculated to differ by 0.65 eV or more, the measured difference was typically a third of that, so a ranking of metals is the calculation's, and may not hold in real contacts. The 25 electron barriers that were calculated at 0.6 eV or less, with 1.5 eV or more for holes, were 0.5 eV too low on average. About a fifth of the library was added after this comparison: most of its magnets, ordered alloys and semimetals, every crystal of over 24 atoms, and those with Pr, Nd or a noble gas. Eleven electron barriers with those metals, seven of them Cr's, were then 0.77 eV off, or 0.43 without Cr on BN, which was 2.2 eV too low. Three more were stopped unfinished.", "properties": {"electron barrier": {"bar": "missed, with an error in a change of substrate of 0.63 eV, against a bar of 0.40 and 1.31 for predicting no change", "least_change_taken_as_resolved": "0.65 eV"}, "hole barrier": {"bar": "missed, with an error in a change of substrate of 0.80 eV, against a bar of 0.40 and 1.71 for predicting no change", "least_change_taken_as_resolved": "0.8 eV"}}, "failed": {"a barrier's change between two metals on one substrate": "an error of 0.44 eV, against a bar of 0.40 and 0.38 for predicting no change", "work of separation": "an error in a change of 1.04 J/m², against a bar of 0.45 and 0.54 for predicting no change"}}, "known_limit": "Against measurements of liquid metals on crystals with a gap, this method's works of separation did worse than predicting no change. They are those of ideal, clean faces, and can be many times the measured ones, above all on diamond, SiC and nitrides.", "warnings": ["Nothing tests how far the two crystals would react in time, or whether this interface could be grown. Other faces, endings or oxygen contents can give very different values."], "caution": "Some of these results are doubtful; see the notes after them.", "substrate": {"formula": "CdP2", "space_group": "Pna2_1", "lattice_lengths_A": [9.919, 5.402, 5.17], "face": "(010)", "cells_in_the_ending": 1, "outer_planes_before_relaxing": "Cd, P at 0.9 Å, P at 1.8 Å, CdP at 2.6 Å (the cut goes through a plane of P₂, and leaves it partly filled, with P)", "on_the_relaxed_bare_face": "each element's outermost atom lies at a depth of 0.0 Å for Cd and 0.3 Å for P", "hse06_gap_eV": 2.12, "r2scan_rvv10_gap_without_spin_orbit_coupling_eV": 1.6, "spin_orbit_coupling_included": true, "bare_ionisation_energy_eV": 4.51, "bare_electron_affinity_eV": 2.39}, "film": {"formula": "W5Si3", "space_group": "I4/mcm", "lattice_lengths_A": [9.595, 9.595, 4.925], "face": "(100)", "cells_in_the_ending": 1, "outer_planes_before_relaxing": "W₂, Si₂ at 1.0 Å, W₂ at 1.9 Å, W₂Si₂ at 2.7 Å", "on_the_relaxed_bare_face": "each element's outermost atom lies at a depth of 0.0 Å for W and 0.4 Å for Si", "note": "The lattice lengths are the unstrained crystal's, and the bare levels the strained film's.", "bare_work_function_eV": 4.25}, "fit": "1 cell of W₅Si₃(100) on 1 of CdP₂(010), with [001] along [001], in 51.3 Å² and 90 atoms; the film is strained by +5.0% and +3.4% in the plane and −2.5% along its normal", "values": {"electron_barrier_eV": 1.03, "hole_barrier_eV": 1.09, "work_of_separation_J_per_m2": 2.08, "shortest_distance_across_A": 2.44, "interface_dipole_eV": 0.82}, "standard_errors": {}, "definitions": {"electron_barrier_eV": "The substrate's conduction edge less the Fermi level.", "hole_barrier_eV": "The Fermi level less the substrate's valence edge.", "work_of_separation_J_per_m2": "The energy to part the interface into two relaxed slabs, with the film still strained.", "shortest_distance_across_A": "The shortest distance between an atom of the substrate and one of the film.", "interface_dipole_eV": "How far joining raises the film's levels against the substrate's, from where a common vacuum level puts them."}, "search": ["the learned potential PET-MAD, with D3's dispersion, relaxed 32 placings, and has a work of separation of 2.20 J/m² for this one", "CdP₂ ends, before relaxing and in one cell of its face, in Cd, P at 0.9 Å, P at 1.8 Å, CdP at 2.6 Å (the cut goes through a plane of P₂, and leaves it partly filled, with P)", "W₅Si₃ ends, before relaxing and in one cell of its face, in W₂, Si₂ at 1.0 Å, W₂ at 1.9 Å, W₂Si₂ at 2.7 Å"], "other_endings": [], "bonding": "shortest distance across 2.44 Å (W–P, the film's atom first); contacts within 1.17 times their covalent radii and 0.7 Å of both atoms' shortest: W–P 7.8 per nm² at 2.44–2.84 Å, Si–Cd 3.9 per nm² at 2.78–2.79 Å, W–Cd 3.9 per nm² at 2.85–3.08 Å", "structure": {"cell_A": [[5.17, 0.0, 0.0], [0.0, 9.919, 0.0], [0.0, 0.0, 48.0]], "symbols": "Cd P P P Cd P P Cd P P Cd P P Cd P P Cd P P Cd P P Cd P P Cd P P Cd P P Cd P P Cd P P Cd P P P Cd W W Si Si W W W W Si Si W W Si Si W W W W Si Si W W W W Si Si W W Si Si W W W W Si Si W W W W Si Si W W Si Si W W", "substrate_atoms": 42, "positions_from_the_learned_potential_A": [[5.04, 1.21, 7.43], [3.16, 9.59, 7.85], [1.86, 1.17, 8.91], [4.42, 8.57, 9.31], [2.39, 3.35, 10.08], [0.7, 9.91, 10.36], [0.67, 5.18, 10.47], [2.64, 8.37, 11.18], [4.42, 3.81, 11.52], [1.77, 6.15, 12.08], [5.16, 1.51, 12.33], [3.34, 4.93, 13.04], [3.36, 9.86, 13.25], [0.0, 6.48, 13.94], [1.79, 1.19, 14.16], [4.38, 8.73, 14.8], [2.59, 3.44, 15.02], [0.77, 0.06, 15.71], [0.77, 5.02, 15.96], [2.59, 8.4, 16.64], [4.38, 3.77, 16.86], [1.79, 6.15, 17.5], [0.0, 1.52, 17.72], [3.36, 4.9, 18.41], [3.36, 9.86, 18.66], [0.0, 6.48, 19.34], [1.79, 1.19, 19.56], [4.38, 8.73, 20.2], [2.59, 3.44, 20.42], [0.82, 9.9, 21.06], [0.85, 5.14, 21.46], [2.6, 8.3, 22.06], [4.37, 3.91, 22.25], [1.86, 6.09, 23.14], [5.17, 1.66, 22.76], [3.38, 4.68, 24.03], [3.34, 0.23, 23.71], [0.02, 6.34, 24.95], [1.67, 1.34, 24.61], [4.32, 8.86, 25.06], [0.86, 9.82, 26.04], [2.43, 7.58, 26.25], [1.04, 4.02, 40.57], [3.63, 2.74, 40.57], [3.64, 5.17, 39.99], [1.04, 1.58, 39.99], [3.64, 0.7, 38.95], [1.04, 6.06, 38.95], [2.34, 3.38, 38.28], [4.93, 3.38, 38.27], [2.34, 8.34, 38.56], [4.92, 8.34, 38.56], [3.63, 6.15, 37.67], [1.05, 0.62, 37.67], [3.63, 1.71, 36.71], [1.06, 5.05, 36.71], [3.63, 9.04, 36.3], [1.05, 7.64, 36.3], [1.05, 2.58, 35.75], [3.63, 4.18, 35.75], [1.04, 0.06, 35.23], [3.63, 6.7, 35.23], [1.05, 5.59, 34.35], [3.63, 1.17, 34.34], [4.92, 8.34, 33.66], [2.34, 8.34, 33.66], [4.93, 3.38, 33.66], [2.34, 3.38, 33.66], [1.05, 1.18, 32.98], [3.63, 5.58, 32.98], [1.05, 6.71, 32.08], [3.62, 0.06, 32.07], [1.05, 4.2, 31.58], [3.63, 2.59, 31.57], [3.67, 7.6, 31.04], [1.01, 9.07, 31.05], [3.63, 5.05, 30.6], [1.04, 1.73, 30.62], [3.65, 0.61, 29.61], [1.04, 6.11, 29.65], [2.33, 3.39, 29.07], [4.93, 3.4, 29.08], [2.36, 8.32, 28.93], [4.93, 8.31, 28.8], [3.64, 6.03, 28.34], [1.07, 0.66, 28.37], [3.66, 1.77, 27.38], [1.05, 5.03, 27.33], [1.18, 2.6, 26.6], [3.65, 4.12, 26.52]], "relaxed_positions_A": [[5.04, 1.21, 7.43], [3.16, 9.59, 7.85], [1.86, 1.17, 8.91], [4.42, 8.57, 9.31], [2.39, 3.35, 10.08], [0.7, 9.91, 10.36], [0.67, 5.18, 10.47], [2.64, 8.37, 11.18], [4.42, 3.81, 11.52], [1.77, 6.15, 12.08], [5.16, 1.51, 12.33], [3.34, 4.93, 13.04], [3.36, 9.86, 13.25], [0.0, 6.48, 13.94], [1.79, 1.19, 14.16], [4.38, 8.73, 14.8], [2.59, 3.44, 15.02], [0.77, 0.06, 15.71], [0.77, 5.02, 15.96], [2.59, 8.4, 16.64], [4.38, 3.77, 16.86], [1.79, 6.15, 17.5], [0.0, 1.52, 17.72], [3.36, 4.9, 18.41], [3.36, 9.86, 18.66], [0.0, 6.48, 19.34], [1.79, 1.19, 19.56], [4.38, 8.73, 20.2], [2.59, 3.44, 20.42], [0.81, 9.91, 21.08], [0.82, 5.13, 21.46], [2.6, 8.31, 22.06], [4.37, 3.88, 22.28], [1.86, 6.09, 23.12], [5.22, 1.65, 22.85], [3.35, 4.68, 24.04], [3.38, 0.19, 23.74], [0.06, 6.23, 24.98], [1.71, 1.27, 24.68], [4.41, 8.78, 25.03], [0.92, 9.74, 26.08], [2.52, 7.58, 26.26], [1.05, 4.05, 40.6], [3.64, 2.76, 40.6], [3.65, 5.2, 40.02], [1.05, 1.61, 40.03], [3.65, 0.73, 38.98], [1.05, 6.09, 38.98], [2.35, 3.4, 38.32], [4.94, 3.4, 38.31], [2.35, 8.37, 38.6], [4.93, 8.37, 38.6], [3.64, 6.17, 37.71], [1.06, 0.65, 37.7], [3.64, 1.74, 36.74], [1.07, 5.07, 36.75], [3.64, 9.07, 36.33], [1.06, 7.67, 36.34], [1.06, 2.61, 35.78], [3.64, 4.21, 35.78], [1.05, 0.09, 35.26], [3.64, 6.72, 35.27], [1.06, 5.61, 34.38], [3.64, 1.2, 34.38], [4.93, 8.36, 33.7], [2.35, 8.37, 33.69], [4.94, 3.41, 33.7], [2.35, 3.41, 33.7], [1.06, 1.2, 33.02], [3.64, 5.61, 33.01], [1.06, 6.7, 32.12], [3.64, 0.12, 32.11], [1.07, 4.18, 31.61], [3.64, 2.64, 31.59], [3.65, 7.67, 31.13], [1.03, 9.06, 31.12], [3.6, 5.07, 30.62], [1.06, 1.75, 30.63], [3.62, 0.66, 29.65], [1.05, 6.11, 29.69], [2.34, 3.39, 29.03], [4.94, 3.43, 29.08], [2.36, 8.34, 28.95], [4.92, 8.33, 28.88], [3.66, 6.07, 28.39], [1.01, 0.63, 28.4], [3.83, 1.83, 27.38], [1.0, 5.06, 27.31], [1.22, 2.58, 26.69], [3.55, 4.21, 26.59]], "largest_force_eV_per_A": 0.058}, "notes_on_the_results": {"warnings": ["CdP₂'s bare levels, and so the dipole, are those of its partly filled plane, and may be far from a real surface's. So may the line-up, where the crystals hardly bond.", "The joined cell has rearranged, moving an atom of Cd in CdP₂ by 1.4 Å, and another search could end elsewhere."]}, "run_times": ["structure search with the learned potential PET-MAD and D3 (90 atoms): 373 s on 16 vCPUs (AMD EPYC).", "r²SCAN+rVV10 potentials and edges of a bulk crystal in our DFT code (12 atoms): 7 s on 16 vCPUs (AMD EPYC).", "HSE06 band edges of a bulk crystal in our DFT code (12 atoms): 13 s on 16 vCPUs (AMD EPYC).", "r²SCAN+rVV10 relaxation of a slab in our DFT code, 3 runs (42 to 90 atoms): 88 to 378 s each on 16 vCPUs (AMD EPYC, Intel Xeon).", "r²SCAN+rVV10 single point of a slab in our DFT code, 3 runs (42 to 90 atoms): 46 to 261 s each on 16 vCPUs (AMD EPYC, Intel Xeon)."]}